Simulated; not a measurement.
{"formula": "Cu5GaSe6", "space_group": "Fmm2", "property": "orbital make-up of the electronic states", "method": {"name": "r²SCAN, with Löwdin's projections of the states", "program": "our DFT code", "known_error": "In our tests on 61 crystals, our DFT code and VASP agreed within 0.05 eV on a centre and 1 point on a share nine times in ten, but another choice of orbitals often changes a share by 10 to 60% of itself, and typically moves a centre by 0.1 eV, or by 0.3 for an early metal's d and 0.7 for a metal's p."}, "notes": ["Our DFT code projects the states on free atoms' orbitals, made orthogonal by Löwdin's method, and our own script averages over energy, so counts and shares are approximate.", "A shell's centre is the mean energy of the middle 80% of its filled states, over all its element's atoms, and its marks are the means around their 10% and 90% points. Its count includes its share of the bonds, so a formally empty shell has one too.", "Energies are from the Fermi level, and states are counted down to −12 eV, or −17 for Ga 4s, Ga 4p and Se 4p. A shell may have gaps between its marks, so its centre is a mean and needn't be a level. Weight in a distant band can pull a mark far out, and the centre too.", "Densities of states are of both spins, and are converged to about 5%, except beside narrow peaks and in dips. Those at the Fermi level are averaged over about 0.1 eV, so beside a steep edge they take in its tail.", "The rest of the states lies in shells that aren't named, such as most elements' outer s, or in no orbital, as between the atoms. Most metals' empty p shells aren't projected on, so their neighbours' counts and shares take in part of that weight.", "These states are calculated without spin–orbit coupling, which would split Se 4p."], "values": {"filled_shells": {"Cu 3d": {"electrons_per_atom": 9.6, "centre_eV": -2.46, "lower_mark_eV": -3.9, "upper_mark_eV": -1.0}, "Ga 4s": {"electrons_per_atom": 1.1, "centre_eV": -7.5, "lower_mark_eV": -13.9, "upper_mark_eV": -3.6}, "Ga 4p": {"electrons_per_atom": 1.7, "centre_eV": null, "lower_mark_eV": null, "upper_mark_eV": -1.4}, "Se 4p": {"electrons_per_atom": 4.7, "centre_eV": -3.25, "lower_mark_eV": -5.3, "upper_mark_eV": -0.6}}, "states_at_the_fermi_level_per_eV_per_atom": 0.69, "mean_states_per_eV_per_atom_in_ranges_from_the_fermi_level": {"−1.5 to 0 eV": 0.92, "−0.3 to 0 eV": 0.7, "0 to 0.3 eV": 0.56, "0 to 1.5 eV": 0.22}, "shares_at_the_fermi_level_percent": {"Se 4p": 59, "Cu 3d": 36, "Ga 4p": 1, "the rest": 4}, "states_at_the_fermi_level_per_eV_per_atom_of_its_element": {"Cu 3d": 0.6, "Ga 4s": 0.016, "Ga 4p": 0.06, "Se 4p": 0.82}}, "structure": {"cell": {"a": 7.746, "b": 23.212, "c": 11.042}, "sites": [["Cu", "4a", 0, 0, 0], ["Cu", "4a", 0, 0, 0.4997], ["Cu", "8b", 0.25, 0.25, 0.2416], ["Cu", "8c", 0, 0.1652, 0.4907], ["Cu", "16e", 0.2442, 0.0826, 0.2454], ["Ga", "8c", 0, 0.1663, 0.9924], ["Se", "8c", 0, 0.0811, 0.8667], ["Se", "8c", 0, 0.0812, 0.371], ["Se", "8c", 0, 0.2482, 0.3661], ["Se", "8d", 0.2509, 0, 0.6205], ["Se", "16e", 0.2459, 0.1657, 0.6201]], "relaxed_in": "r²SCAN", "starting_structure": "a guess, made by putting other elements into another crystal's structure, and relaxing or resizing it with learned potentials"}, "ground_state": {"method": "r²SCAN", "program": "our DFT code", "energy_above_hull_meV_per_atom": 3, "magnetic_order": "none"}, "notes_on_the_results": {"notes": ["Part of Ga 4p lies far down, among the s bands, which pull its lower mark down to −13.4 eV, and can pull its centre too, which comes out at −6.08 eV, so neither is given as a value.", "Within 1.5 eV of the Fermi level the density of states, per eV and atom and averaged over about 0.1 eV, is highest (1.18) at −1.40 eV. It stays above half of that from −2.63 to +0.13 eV, which reaches beyond those 1.5 eV. Within 1.5 eV of the Fermi level it is lowest (0.000) at the upper end of that range."]}, "run_times": {"this_property": ["Our DFT code, r²SCAN single point with density of states (24 atoms, 6×6×6 k-mesh, 11×11×11 k-mesh for the density of states): 5.2 min on 16 vCPUs (AMD EPYC)."]}}